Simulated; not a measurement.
{"formula": "Rb2SrNb6Cl18", "space_group": "R-3", "property": "magnetic ground state among collinear orders", "method": {"name": "r²SCAN+rVV10", "program": "dft", "known_error": "On insulators without a U in our tests, it told rightly whether a magnet has a net moment or is an antiferromagnet in 124 of 135, missed measured ordered moments by 0.4 μB on average, and gave an order to 9 of 22 that really have none. Its competing phases and elements may have used any of our builds. Put on one zero, their energies agreed within 0.13 meV per atom in nine of ten, but about one magnetic run in fifty ended in another state."}, "notes": ["The gap of a halide in r²SCAN+rVV10 is typically 25 to 35% too narrow, by our tests."], "values": {"magnetic_order": "none", "kind_of_order_is_decided_in_this_method": true, "net_moment_μB_per_formula_unit": 0.0}, "structure": {"cell": {"a": 9.348, "c": 25.963}, "sites": [["Rb", "6c", 0, 0, 0.2777], ["Sr", "3a", 0, 0, 0], ["Nb", "18f", 0.031, 0.1938, 0.5457], ["Cl", "18f", 0.0364, 0.2281, 0.3913], ["Cl", "18f", 0.0406, 0.2714, 0.9369], ["Cl", "18f", 0.0678, 0.2467, 0.1664]], "relaxed_in": "r²SCAN+rVV10", "starting_structure": "a guess, made by putting other elements into another crystal's structure, and relaxing or resizing it with learned potentials"}, "ground_state": {"method": "r²SCAN+rVV10", "program": "dft", "energy_above_hull_meV_per_atom": 0}, "notes_on_the_results": {"notes": ["No lower state came from starting with parallel or opposed spins."]}}